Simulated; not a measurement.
{"title": "Ordered monolayers of R–SH (R = dodecyl) on bare Cu(111)", "method": "Plane-wave PAW DFT in VASP 6.6.1, at 0 K with no vibrations. rev-vdW-DF2 relaxed the structures, and r²SCAN+rVV10, optB88-vdW and BEEF-vdW are single points on those. The three vdW-DFs use VASP's recommended PAW datasets at 500 eV, and r²SCAN+rVV10 harder ones at 600 eV. The single points have real-space projectors, a dipole correction and on a metal a finer mesh of k-points than the relaxations. Smearing is Gaussian, of 0.15 eV on a metal and otherwise 0.03, and energies are extrapolated to none. At each density, rigid molecules with extended chains were packed from random starts, the learned potential PET-MAD-S with D3 relaxed and varied the best of those, and DFT relaxed the lowest few. The free molecule is the lowest of up to four conformers, with its chain extended.", "known_errors": "This kind of calculation missed our marks against measured monolayers, each of which was compared at its measured density, or else at the one with the lowest energy per molecule. For 33 layers the change of work function was off by 0.5 to 0.6 eV (69 to 87%, by the functional), mostly too negative, which is about as poor as guessing one value. Only 8 of those were measured from a clean face, and there rev-vdW-DF2 was off by 0.4 eV (56%). The tilts of 22 were off by 23° (109%), mostly too large. The thicknesses of 13 were off by 18%, and the densities of 18 by 19%, both mostly too small. The energies are unchecked. A second, harder search of 55 random layers found a packing over 0.1 eV lower for 3 of them, by up to 0.3 eV (16%). It moved their changes of work function, which depend strongly on the packing, by about 0.14 eV (12%) on average, and by up to 1.6 eV. Finer k-points moved 16 layers' energies by at most 0.02 eV (0.3% on average). The layer is a perfect crystal with at most three molecules in its cell, on a flat face. So small a cell can space the heads unevenly, which overstates a layer's crowding. A real layer has disordered chains, domains and pinholes, and may rebuild the face, as thiolates do on Cu, Ag and Au by binding adatoms. The search started from the stated form of the head, with acidic protons free to move, so another form may be lower. No barrier to forming the layer, or to its falling apart, was calculated. The energies leave out the entropy that a gas loses on binding, and any solvent, so they don't by themselves say which density forms. ", "face": {"name": "bare Cu(111)", "made": "The slab was cut from the bulk crystal, with 4 atomic layers. The lowest 2 are held at the bulk's places. It keeps the lattice constants of r²SCAN+rVV10, and was relaxed again in each layer's own cell."}, "molecule": {"formula": "C₁₂H₂₆S", "smiles": "SCCCCCCCCCCCC", "R": "dodecyl"}, "equation": "R–SH → RS* + ½ H₂", "notation": "* marks what is on the face, and a negative energy is downhill from the clean face and the gas. A tilt is from the face's normal, and the thickness runs from the clean face's highest atom to each molecule's highest, both other than H, and is averaged over the cell's molecules. The change of work function is that of the vacuum level over the face, against that under the slab.", "layers": [{"molecules_per_nm²": 5.21, "area_per_molecule_Å²": 19.2, "molecules_in_the_cell": 2, "k_points": "5×10", "energy_of_the_equation_per_molecule_eV": {"rev-vdW-DF2": -2.05, "r²SCAN+rVV10": -2.32, "optB88-vdW": -2.44, "BEEF-vdW": -1.28}, "energy_per_area_in_rev-vdW-DF2_eV_per_nm²": -10.6, "change_of_work_function_eV": {"rev-vdW-DF2": -1.44, "r²SCAN+rVV10": -1.49, "optB88-vdW": -1.33, "BEEF-vdW": -1.27}, "work_function_of_the_clean_slab_eV": {"rev-vdW-DF2": 5.07, "r²SCAN+rVV10": 4.95, "optB88-vdW": 5.09, "BEEF-vdW": 4.99}, "tilt_of_each_tail_degrees": [32, 32], "thickness_Å": 14.9, "gauche_bonds_within_the_cell's_tails": 0, "each_molecule's_bonds_to_the_face_Å": ["S–Cu 2.28, S–Cu 2.37, S–Cu 2.41", "S–Cu 2.29, S–Cu 2.29, S–Cu 2.79"], "packings_relaxed_with_the_potential": 80, "DFT's_other_packings_above_it_eV_per_molecule": [0.05, 0.19]}, {"molecules_per_nm²": 4.55, "area_per_molecule_Å²": 22.0, "molecules_in_the_cell": 1, "k_points": "9×9", "energy_of_the_equation_per_molecule_eV": {"rev-vdW-DF2": -2.05, "r²SCAN+rVV10": -2.26, "optB88-vdW": -2.45, "BEEF-vdW": -1.48}, "energy_per_area_in_rev-vdW-DF2_eV_per_nm²": -9.3, "change_of_work_function_eV": {"rev-vdW-DF2": -1.1, "r²SCAN+rVV10": -1.12, "optB88-vdW": -1.0, "BEEF-vdW": -0.93}, "work_function_of_the_clean_slab_eV": {"rev-vdW-DF2": 5.08, "r²SCAN+rVV10": 4.96, "optB88-vdW": 5.09, "BEEF-vdW": 4.98}, "tilt_of_each_tail_degrees": [38], "thickness_Å": 14.2, "gauche_bonds_within_the_cell's_tails": 0, "each_molecule's_bonds_to_the_face_Å": ["S–Cu 2.29, S–Cu 2.29"], "packings_relaxed_with_the_potential": 59, "DFT's_other_packings_above_it_eV_per_molecule": [0.0, 0.02]}, {"molecules_per_nm²": 3.64, "area_per_molecule_Å²": 27.4, "molecules_in_the_cell": 1, "k_points": "7×10", "energy_of_the_equation_per_molecule_eV": {"rev-vdW-DF2": -2.07, "r²SCAN+rVV10": -2.37, "optB88-vdW": -2.45, "BEEF-vdW": -1.34}, "energy_per_area_in_rev-vdW-DF2_eV_per_nm²": -7.6, "change_of_work_function_eV": {"rev-vdW-DF2": -1.01, "r²SCAN+rVV10": -1.04, "optB88-vdW": -0.9, "BEEF-vdW": -0.87}, "work_function_of_the_clean_slab_eV": {"rev-vdW-DF2": 5.07, "r²SCAN+rVV10": 4.95, "optB88-vdW": 5.08, "BEEF-vdW": 4.99}, "tilt_of_each_tail_degrees": [53], "thickness_Å": 11.2, "gauche_bonds_within_the_cell's_tails": 0, "each_molecule's_bonds_to_the_face_Å": ["S–Cu 2.28, S–Cu 2.29"], "packings_relaxed_with_the_potential": 57, "DFT's_other_packings_above_it_eV_per_molecule": [0.05, 0.09]}], "between_the_densities": {"molecules_per_nm²_with_the_lowest_energy_per_molecule": {"rev-vdW-DF2": 3.64, "r²SCAN+rVV10": 3.64, "optB88-vdW": 3.64, "BEEF-vdW": 4.55}, "one_density_is_within_0.05_eV_of_the_lowest_in_every_method": false, "energy_of_each_added_molecule_eV": {"from 3.64 to 4.55 per nm²": {"rev-vdW-DF2": -2.0, "r²SCAN+rVV10": -1.8, "optB88-vdW": -2.4, "BEEF-vdW": -2.0}, "from 4.55 to 5.21 per nm²": {"rev-vdW-DF2": -2.0, "r²SCAN+rVV10": -2.7, "optB88-vdW": -2.4, "BEEF-vdW": 0.1}}, "note": "An added molecule's energy is a small difference between two layers, which magnifies their errors several times."}, "structure_of_one_layer": {"molecules_per_nm²": 4.55, "cell_Å": [[5.035, 0.0, 0.0], [2.518, 4.36, 0.0], [0.0, 0.0, 42.0]], "atoms_Å": ["Cu 3.78 3.63 1.00 held", "Cu 5.04 2.91 3.06 held", "Cu 6.27 2.17 5.12", "Cu 2.49 1.44 7.14", "Cu 2.52 1.45 1.00 held", "Cu 3.78 0.73 3.06 held", "Cu 5.04 -0.00 5.12", "Cu 3.78 3.61 7.31", "Cu 6.29 3.63 1.00 held", "Cu 2.52 2.91 3.06 held", "Cu 3.78 2.18 5.18", "Cu 5.00 1.45 7.30", "Cu 5.04 1.45 1.00 held", "Cu 1.26 0.73 3.06 held", "Cu 2.50 -0.01 5.12", "Cu 6.26 3.61 7.13", "S 0.47 0.27 9.20", "C 1.72 1.29 10.11", "C 2.22 0.63 11.38", "C 3.21 1.56 12.09", "C 3.75 1.00 13.41", "C 4.72 1.96 14.09", "C 5.27 1.46 15.42", "C 6.24 2.44 16.08", "C 6.80 1.95 17.42", "C 7.75 2.95 18.07", "C 8.30 2.48 19.42", "C 9.25 3.49 20.07", "C 9.77 3.05 21.43", "H 1.24 2.26 10.32", "H 2.58 1.50 9.44", "H 2.71 -0.33 11.13", "H 1.37 0.39 12.05", "H 4.05 1.77 11.41", "H 2.72 2.53 12.29", "H 2.91 0.77 14.09", "H 4.26 0.03 13.22", "H 5.56 2.19 13.41", "H 4.20 2.93 14.26", "H 5.79 0.49 15.26", "H 4.44 1.24 16.12", "H 5.72 3.41 16.23", "H 7.08 2.65 15.39", "H 5.96 1.74 18.11", "H 7.31 0.98 17.27", "H 7.24 3.92 18.20", "H 8.60 3.15 17.39", "H 8.83 1.52 19.30", "H 7.46 2.28 20.11", "H 8.72 4.46 20.18", "H 10.09 3.69 19.39", "H 10.32 2.09 21.35", "H 8.95 2.89 22.14", "H 10.46 3.79 21.87"]}, "run_times": ["rev-vdW-DF2 relaxation of a molecule in VASP, with the learned potential PET-MAD-S choosing the steps, 2 runs (39 atoms): 254 to 431 s each on 32 vCPUs (AMD EPYC).", "single points of a molecule in VASP, in rev-vdW-DF2, optB88-vdW, BEEF-vdW (39 atoms): 370 s on 32 vCPUs (AMD EPYC).", "single points of a molecule in VASP, in r²SCAN+rVV10 (39 atoms): 375 s on 32 vCPUs (AMD EPYC).", "rev-vdW-DF2 relaxation of a molecule in VASP, with the learned potential PET-MAD-S choosing the steps (2 atoms): 160 s on 8 vCPUs (AMD EPYC).", "single points of a molecule in VASP, in rev-vdW-DF2, optB88-vdW, BEEF-vdW (2 atoms): 206 s on 8 vCPUs (AMD EPYC).", "single points of a molecule in VASP, in r²SCAN+rVV10 (2 atoms): 183 s on 8 vCPUs (AMD EPYC).", "search over packings with the learned potential PET-MAD-S and D3 (104 atoms): 539 s on 32 vCPUs (AMD EPYC).", "rev-vdW-DF2 relaxation in VASP, with the learned potential PET-MAD-S choosing the steps, 9 runs (54 to 104 atoms): 1,617 to 6,593 s each on 32 vCPUs (AMD EPYC).", "rev-vdW-DF2 relaxation in VASP, with the learned potential PET-MAD-S choosing the steps, 7 runs (16 to 28 atoms): 631 to 2,061 s each on 16 vCPUs (AMD EPYC).", "single points in VASP, in rev-vdW-DF2, optB88-vdW, BEEF-vdW, 4 runs (54 to 104 atoms): 1,504 to 2,609 s each on 32 vCPUs (AMD EPYC).", "single points in VASP, in r²SCAN+rVV10, 6 runs (16 to 104 atoms): 1,221 to 5,601 s each on 32 vCPUs (AMD EPYC).", "single points in VASP, in rev-vdW-DF2, with spin, 3 runs (54 to 104 atoms): 850 to 1,056 s each on 32 vCPUs (AMD EPYC).", "single points in VASP, in rev-vdW-DF2, optB88-vdW, BEEF-vdW, 4 runs (16 to 28 atoms): 1,623 to 3,507 s each on 16 vCPUs (AMD EPYC, Intel Xeon).", "search over packings with the learned potential PET-MAD-S and D3, 2 runs (54 to 58 atoms): 231 to 251 s each on 16 vCPUs (AMD EPYC)."]}